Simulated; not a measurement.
{"formula": "KTc2O2F9", "space_group": "P2/c", "property": "orbital make-up of the electronic states", "method": {"name": "r²SCAN+rVV10, with Löwdin's projections of the states", "program": "our DFT code", "known_error": "In our tests on 61 crystals, our DFT code and VASP agreed within 0.05 eV on a centre and 1 point on a share nine times in ten, but another choice of orbitals often changes a share by 10 to 60% of itself, and typically moves a centre by 0.1 eV, or by 0.3 for an early metal's d and 0.7 for a metal's p."}, "notes": ["Our DFT code projects the states on free atoms' orbitals, made orthogonal by Löwdin's method, and our own script averages over energy, so counts and shares are approximate.", "A shell's centre is the mean energy of the middle 80% of its filled states, over all its element's atoms, and its marks are the means around their 10% and 90% points. Its count includes its share of the bonds, so a formally empty shell has one too.", "What a shell has below the lowest energy that is counted, as in the 2s bands of N, O and F, is left out, so its count can be short.", "Energies are from the valence-band top, and states are counted down to −12 eV, or −17 for K 3p. A shell may have gaps between its marks, so its centre is a mean and needn't be a level. Weight in a distant band can pull a mark far out, and the centre too.", "The shares of the highest filled and the lowest empty state are means over any states that are degenerate with them. Those within 0.3 eV can differ, since a flatter band nearby can outweigh that state.", "The rest of the states lies in shells that aren't named, such as most elements' outer s, or in no orbital, as between the atoms. Most metals' empty p shells aren't projected on, so their neighbours' counts and shares take in part of that weight.", "The remaining notes are on the crystal's structure and ground state.", "Without a U, the gap in r²SCAN+rVV10 of a compound with moments on an open d shell can be several times too narrow.", "r²SCAN+rVV10 can choose the wrong magnetic order, or give one to a crystal that really has none."], "caution": "The crystal's structure or ground state is in some doubt; see the notes after the results.", "values": {"filled_shells": {"K 3p": {"electrons_per_atom": 6.0, "centre_eV": -10.84, "lower_mark_eV": -10.9, "upper_mark_eV": -10.8}, "Tc 4d": {"electrons_per_atom": 4.1, "centre_eV": -5.77, "lower_mark_eV": -6.8, "upper_mark_eV": -1.0}, "O 2p": {"electrons_per_atom": 4.3, "centre_eV": -4.53, "lower_mark_eV": -6.7, "upper_mark_eV": -2.8}, "F 2p": {"electrons_per_atom": 5.5, "centre_eV": -3.9, "lower_mark_eV": -6.3, "upper_mark_eV": -2.6}}, "shares_within_0.3_eV_of_the_valence_band_top_percent": {"Tc 4d": 57, "F 2p": 41, "the rest": 2}, "shares_within_0.3_eV_of_the_conduction_band_bottom_percent": {"Tc 4d": 57, "O 2p": 25, "F 2p": 16, "the rest": 2}, "shares_of_the_highest_filled_state_percent": {"Tc 4d": 56, "F 2p": 42, "the rest": 2}, "shares_of_the_lowest_empty_state_percent": {"Tc 4d": 56, "O 2p": 28, "F 2p": 14, "the rest": 2}, "other_spins_edge_below_the_valence_band_top_eV": 2.37, "other_spins_edge_above_the_conduction_band_bottom_eV": 0.25, "top_and_bottom_have_opposite_spins": false}, "structure": {"cell": {"a": 5.414, "b": 4.926, "c": 14.651, "beta": 105.6}, "sites": [["K", "2e", 0, 0.1547, 0.25], ["Tc", "4g", 0.358, 0.2588, 0.6089], ["O", "4g", 0.2471, 0.3875, 0.5033], ["F", "2f", 0.5, 0.9017, 0.25], ["F", "4g", 0.1076, 0.3802, 0.666], ["F", "4g", 0.1875, 0.0751, 0.0942], ["F", "4g", 0.3517, 0.0758, 0.9041], ["F", "4g", 0.4275, 0.4582, 0.3344]], "relaxed_in": "r²SCAN+rVV10", "starting_structure": "a guess, made by putting other elements into another crystal's structure, and relaxing or resizing it with learned potentials"}, "ground_state": {"method": "r²SCAN+rVV10", "program": "our DFT code", "energy_above_hull_meV_per_atom": 0, "magnetic_order": "ferromagnetic", "kind_of_order_is_decided_in_this_method": false}, "notes_on_the_results": {"notes": ["The highest energy at which K 3p holds most of the states is −10.76 eV, and the next band begins 3.55 eV above that.", "The remaining notes are on the crystal's structure and ground state.", "The magnetic order is undecided, since the lowest states are too close to rank with confidence.", "The gap depends on the order: in r²SCAN+rVV10 and on the same k-points, another state, with opposed spins and no net moment, has a gap that is 0.14 eV wider."]}, "run_times": {"this_property": ["Our DFT code, r²SCAN+rVV10 single point with density of states (28 atoms, 75 k-points, 484-point k-mesh for the density of states, spin-polarised): 3.4 min on 16 vCPUs (Intel Xeon)."]}}